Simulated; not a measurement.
{"series": "Nb at the grain boundaries of Rh (fcc)", "what_changes": "the boundary", "about": "These values are gathered from the members' own records, and the series may have further members that aren't given here. A pair of members is compared in the methods that have both. The methods disagree on it if two put it in opposite orders, each by more than any stated margin, and it's otherwise too close to tell if one is within that margin. Signs are counted likewise. A percentage is null where the mean size is within the margin. Agreement between methods doesn't show that they're right.", "quantities": [{"quantity": "segregation energy, in eV: the guest's lowest form at the boundary less its lowest in the bulk, so negative where it's bound", "methods_and_checks": ["r²SCAN relaxations, from a learned potential's search, with the other methods as single points on those structures, scaled to their own lattices. They're at 0 K, with one guest in a small periodic cell. In our tests on 14 cases in metals, twice the area moved the lowest segregation energy by 0.04 eV on average (6% of the mean size, and at most 0.20 eV), and the change in the work of separation by 0.05 eV on average (5% of the mean size, and at most 0.39 eV). Harder searches on other potentials found a form over 0.05 eV lower, in the bulk or at the boundary, in none of 40 random cases, and on the faces in 1 of 40. This sort missed its lab check, of segregation energies in metals. Differences between guests' enthalpies in one metal were off by 0.43 eV, or 139% of their measured size. The median of three of our higher-energy boundaries stood for a polycrystal. Ours is the lowest site's energy at 0 K, while a measurement is made hot, and averages over many sites."], "members": [{"member": "Σ11 (113)[1-10] symmetric tilt boundary", "r²SCAN": -0.05, "PBEsol": -0.06, "RPBE": -0.04}, {"member": "Σ3 (112)[1-10] symmetric tilt boundary", "r²SCAN": -0.11, "PBEsol": -0.12, "RPBE": -0.1}, {"member": "Σ5 (001) twist boundary", "r²SCAN": -0.19, "PBEsol": -0.2, "RPBE": -0.17}, {"member": "Σ5 (210)[001] symmetric tilt boundary", "r²SCAN": -0.11, "PBEsol": -0.17, "RPBE": -0.09}, {"member": "Σ5 (310)[001] symmetric tilt boundary", "r²SCAN": -0.23, "PBEsol": -0.22, "RPBE": -0.2}], "agreement": {"margin": 0.05, "all methods": {"on_each_member's_sign": {"agree": 4, "disagree": 0, "too_close_to_tell": 1}, "on_each_pair's_order": {"agree": 5, "disagree": 0, "too_close_to_tell": 5}}, "PBEsol against r²SCAN": {"on_each_member's_sign": {"agree": 4, "disagree": 0, "too_close_to_tell": 1}, "on_each_pair's_order": {"agree": 6, "disagree": 0, "too_close_to_tell": 4}, "mean_difference": -0.016, "mean_absolute_difference_as_percent_of_the_mean_size": 14.5, "mean_absolute_difference_in_changes_between_members_as_percent_of_their_mean_size": 31.8}, "RPBE against r²SCAN": {"on_each_member's_sign": {"agree": 4, "disagree": 0, "too_close_to_tell": 1}, "on_each_pair's_order": {"agree": 7, "disagree": 0, "too_close_to_tell": 3}, "mean_difference": 0.018, "mean_absolute_difference_as_percent_of_the_mean_size": 13.0, "mean_absolute_difference_in_changes_between_members_as_percent_of_their_mean_size": 11.4}}}, {"quantity": "change in the ideal work of separation, in eV for each guest, when the boundary is parted into two free faces, with the guest in its lowest form on or just under either face", "methods_and_checks": ["r²SCAN relaxations, from a learned potential's search, with the other methods as single points on those structures, scaled to their own lattices. They're at 0 K, with one guest in a small periodic cell. In our tests on 14 cases in metals, twice the area moved the lowest segregation energy by 0.04 eV on average (6% of the mean size, and at most 0.20 eV), and the change in the work of separation by 0.05 eV on average (5% of the mean size, and at most 0.39 eV). Harder searches on other potentials found a form over 0.05 eV lower, in the bulk or at the boundary, in none of 40 random cases, and on the faces in 1 of 40. This sort passed its lab check, of the sign of a guest's effect on cohesion in metals. Most of those measurements are loose, and the size of the change is unchecked."], "members": [{"member": "Σ11 (113)[1-10] symmetric tilt boundary", "r²SCAN": -0.02, "PBEsol": -0.03, "RPBE": -0.04}, {"member": "Σ3 (112)[1-10] symmetric tilt boundary", "r²SCAN": -0.15, "PBEsol": -0.15, "RPBE": -0.16}, {"member": "Σ5 (001) twist boundary", "r²SCAN": -0.23, "PBEsol": -0.19, "RPBE": -0.21}, {"member": "Σ5 (210)[001] symmetric tilt boundary", "note": "In r²SCAN, on the faces, the cell without the guest is magnetic, which may be an artefact.", "r²SCAN": -0.19, "PBEsol": -0.12, "RPBE": -0.19}, {"member": "Σ5 (310)[001] symmetric tilt boundary", "r²SCAN": -0.14, "PBEsol": -0.14, "RPBE": -0.14}], "agreement": {"margin": 0.05, "all methods": {"on_each_member's_sign": {"agree": 4, "disagree": 0, "too_close_to_tell": 1}, "on_each_pair's_order": {"agree": 4, "disagree": 0, "too_close_to_tell": 6}}, "PBEsol against r²SCAN": {"on_each_member's_sign": {"agree": 4, "disagree": 0, "too_close_to_tell": 1}, "on_each_pair's_order": {"agree": 4, "disagree": 0, "too_close_to_tell": 6}, "mean_difference": 0.02, "mean_absolute_difference_as_percent_of_the_mean_size": 16.4, "mean_absolute_difference_in_changes_between_members_as_percent_of_their_mean_size": 42.6}, "RPBE against r²SCAN": {"on_each_member's_sign": {"agree": 4, "disagree": 0, "too_close_to_tell": 1}, "on_each_pair's_order": {"agree": 5, "disagree": 0, "too_close_to_tell": 5}, "mean_difference": -0.002, "mean_absolute_difference_as_percent_of_the_mean_size": 6.8, "mean_absolute_difference_in_changes_between_members_as_percent_of_their_mean_size": 19.1}}}]}